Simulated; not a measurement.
{"formula": "FrY(SeO4)2", "space_group": "P-3", "property": "effective masses", "method": {"name": "r²SCAN without spin–orbit coupling or phonons, as the bare bands' conductivity masses, averaged over each edge's carriers at 300 K", "program": "The DFT code and BoltzTraP2 26.3.1"}, "notes": ["A carrier's mass is the harmonic mean over directions.", "The distance to the next band is the least at one k-point, among the states within 0.1 eV of the edge.", "Spin–orbit coupling on its heavy atoms can change the masses markedly.", "Coordinates of k are in the reciprocal axes of the conventional cell.", "The remaining notes are on the crystal's structure and ground state.", "Nearly all the compounds of Fr from which the hull is built are copies of like elements' compounds, so a missing competing phase is likelier than usual.", "The gap in r²SCAN is typically 20 to 30% too narrow, by our tests."], "caution": "Some of these results are doubtful; see the notes after them.", "values": {"electron_mass_mₑ": 0.61, "electron_masses_by_direction_mₑ": {"in the ab plane": 0.59, "along c": 0.66}, "electron_density_of_states_mass_mₑ": 0.59, "effective_density_of_conduction_states_at_300_K_per_cm3": 1.2e+19, "conduction_bottom_at": "Γ", "distance_to_the_next_conduction_band_eV": 1.1, "hole_mass_mₑ": 11, "hole_masses_by_direction_mₑ": {"in the ab plane": 9.3, "along c": 15}, "hole_density_of_states_mass_mₑ": 17, "effective_density_of_valence_states_at_300_K_per_cm3": 1.8e+21, "valence_top_at": "near k = (0.11, −0.06, 0.33)", "distance_to_the_next_valence_band_eV": 0.0}, "structure": {"cell": {"a": 5.474, "c": 9.144}, "sites": [["Fr", "1a", 0, 0, 0], ["Y", "1b", 0, 0, 0.5], ["Se", "2d", "1/3", "2/3", 0.2888], ["O", "2d", "1/3", "2/3", 0.1121], ["O", "6g", 0.0837, 0.3599, 0.3516]], "relaxed_in": "r²SCAN", "starting_structure": "a guess, made by putting other elements into another crystal's structure, with its cell estimated from like compounds, by learned potentials and a fit to DFT's volumes"}, "ground_state": {"method": "r²SCAN", "program": "dft", "energy_above_hull_meV_per_atom": 0, "magnetic_order": "none"}, "notes_on_the_results": {"on_the_method": {"known_error": "We have no test on bands as narrow as its holes', whose masses depend strongly on the functional, and whose real carriers often hop as small polarons, while in our tests the electrons' masses of 12 semiconductors were 8% off HSE06's."}}, "run_times": {"this_property": ["r²SCAN single point with band energies, 2 runs (12 atoms, 48 k-points): 9 s (bands at 1 k-point) and 18 s (bands at 52 k-points) on 4 vCPUs (AMD EPYC).", "r²SCAN single point with band energies, 4 runs (12 atoms, 48 k-points): from 9 s (bands at 89 k-points) to 18 s (bands at 320 k-points) on 16 vCPUs (AMD EPYC), summing to 62 s.", "BoltzTraP2, band interpolation and Boltzmann transport (12 atoms, 7 bands, 357 irreducible k-points): 7 s on 4 vCPUs (AMD EPYC).", "Together these used 19 vCPU-minutes."]}}